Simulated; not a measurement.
{"formula": "Ca2Bi2O7", "space_group": "Imma", "property": "lattice thermal conductivity", "of": {"temperature_K": 300}, "method": {"name": "harmonic phonons by finite displacements in r²SCAN", "program": "Our DFT code for the forces and phonopy 4.13 for the interpolation, with our own scripts for the force constants and sums", "known_error": "In our tests of r²SCAN, 11 of 136 crystals with a measured structure had an imaginary mode, and in 7 crystals whose lowest mode was at 20i to 73i cm⁻¹, VASP's lay within 9 cm⁻¹ of it."}, "notes": ["Wavevectors q are in the reciprocal axes of the conventional cell. After ≡ comes the shortest equivalent one.", "The vibrations are calculated without spin–orbit coupling, which can shift them with such heavy atoms."], "structure": {"cell": {"a": 7.655, "b": 10.629, "c": 7.642}, "sites": [["Ca", "4a", 0, 0, 0], ["Ca", "4c", 0.25, 0.25, 0.25], ["Bi", "4b", 0, 0, 0.5], ["Bi", "4d", 0.25, 0.25, 0.75], ["O", "4e", 0, 0.25, 0.8531], ["O", "8h", 0, 0.0971, 0.2641], ["O", "16j", 0.2177, 0.1182, 0.5525]], "relaxed_in": "r²SCAN", "starting_structure": "a guess, made by putting other elements into another crystal's structure, and relaxing or resizing it with learned potentials"}, "values": {"conductivity_W_per_m_K": null}, "ground_state": {"method": "r²SCAN", "program": "our DFT code", "energy_above_hull_meV_per_atom": 0, "magnetic_order": "none"}, "notes_on_the_results": {"notes": ["No conductivity was calculated, since the Boltzmann equation needs every phonon to be real.", "There are imaginary modes at 5 of the 5 wavevectors that were calculated. The lowest calculated mode is 102i cm⁻¹ at the zone-boundary point q = (0, 0, 1) ≡ (0, 1, 0). It has 61% of its kinetic energy on O and 32% on Ca, and moves the atoms mostly along b. O moves furthest. So the crystal would distort at 0 K, unless zero-point motion prevents it. Heat can make such a structure stable, which harmonic phonons can't show.", "The remaining notes are on the crystal's structure and ground state.", "At its size, the gap in r²SCAN is typically 20 to 40% too narrow, by our tests, and can be under half the real one."]}, "run_times": {"this_property": ["Our DFT code, r²SCAN single point (22 atoms, 4×4×4 k-mesh): 27 s on 4 vCPUs (AMD EPYC).", "Our DFT code, r²SCAN single point, 92 runs: from 12 s (22 atoms, 4×4×4 k-mesh) to 49 s (44 atoms, 32 k-points) on 16 vCPUs (AMD EPYC), summing to 43 min.", "Our DFT code, r²SCAN DFPT permittivity and Born charges with their ground state (22 atoms, 4×4×4 k-mesh, further k-points of its own for the field's response): 2.6 min on 16 vCPUs (AMD EPYC).", "phonopy, phonon spectrum and thermal properties from given force constants (22 atoms): 46 s on 4 vCPUs (Intel Xeon).", "phonopy, phonon density of states from given force constants (22 atoms): 19 s on 4 vCPUs (Intel Xeon).", "Together these used 12 vCPU-hours."]}}